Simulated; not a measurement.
{"material": "I-42d CuGaS₂(101) on P2₁/c Sr₂B₂O₅(100)", "family": "junctions of semiconductors and insulators", "design": {"substrate": "Sr2B2O5", "film": "CuGaS2", "fit": 1}, "method": "One abrupt interface between two stoichiometric slabs in vacuum, at 0 K, with the film strained to the substrate. Indices are on the axes of each space group's standard setting. Each crystal was relaxed beforehand in r²SCAN+rVV10 in VASP. The learned potential PET-MAD ranked its faces and endings, and with D3 chose the arrangement, and but for magnetic metals and some other magnets set the film's thinning and inner displacements and each slab's far face, which DFT holds as they are. r²SCAN+rVV10 in our DFT code (PAW, 480 eV, dipole correction) relaxed up to 6 Å on each side of the interface, and the same atoms of each slab alone, for up to three pairs of endings. The values are those of the pair with the highest work of separation less the cost of its two cuts, which is the potential's less what the bare slabs gain in DFT. Band edges are those of the unstrained bulk crystals in HSE06, plus any spin–orbit shift from r²SCAN in VASP, lined up by the atoms' potentials in each slab's middle, and followed to the interface along any field there.", "check_against_measurements": {"summary": "The valence offsets were compared with published measurements on 103 pairs, whatever face was measured, and the conduction offsets on 40, many of them derived from measured gaps. They were 0.91 and 0.93 eV off (root mean square). Half of the valence offsets were within 0.38 eV, but 19 missed by over 1 eV, and the worst by 3.9 eV. Sorted afterwards, those with a face that is said to be made neutral by a partly filled plane, or with a warning of a field, did no better than predicting no change, and those with a gap of over 6 eV were about 1.2 eV off. The work and the dipole are unchecked. About a fifth of the library was added after this comparison: most of its magnets, ordered alloys and semimetals, every crystal of over 24 atoms, and those with Pr, Nd or a noble gas.", "properties": {"valence offset": {"bar": "missed, with a mean error in a change of 0.92 eV, against a bar of 0.35 and 1.76 for predicting no change", "least_change_taken_as_resolved": "0.95 eV"}, "conduction offset": {"bar": "missed, with a mean error in a change of 0.70 eV, against a bar of 0.35 and 1.42 for predicting no change", "least_change_taken_as_resolved": "0.95 eV"}}}, "known_limit": "Our DFT code often warns that a k-mesh, which is shifted off Γ, lacks the crystal's symmetry. For 107 bulk crystals with that warning, the HSE06 gaps were within 0.1 eV of VASP's. Its effect on the slabs is untested.", "warnings": ["Only those faces of Sr₂B₂O₅ that have small cells were tried, so it may have one of lower energy.", "Nothing tests how far the two crystals would react in time, or whether this interface could be grown. Other faces, endings or oxygen contents can give very different values."], "substrate": {"formula": "Sr2B2O5", "space_group": "P2_1/c", "lattice_lengths_A": [7.723, 5.335, 11.824], "face": "(100)", "cells_in_the_ending": 1, "outer_planes_before_relaxing": "Sr₂O₂, B₂O₂ at 0.4 Å, O₂ at 1.2 Å, Sr₂B₂O₂ at 2.0 Å", "on_the_relaxed_bare_face": "each element's outermost atom lies at a depth of 0.0 Å for O, 0.1 Å for Sr and 0.2 Å for B", "hse06_gap_eV": 6.17, "r2scan_rvv10_gap_without_spin_orbit_coupling_eV": 4.93, "spin_orbit_coupling_included": true, "bare_ionisation_energy_eV": 5.84, "bare_electron_affinity_eV": -0.33}, "film": {"formula": "CuGaS2", "space_group": "I-42d", "lattice_lengths_A": [5.306, 5.306, 10.462], "face": "(101)", "cells_in_the_ending": 1, "outer_planes_before_relaxing": "S, Ga at 0.6 Å, S at 1.2 Å, Ga at 1.8 Å", "on_the_relaxed_bare_face": "each element's outermost atom lies at a depth of 0.0 Å for S, 1.1 Å for Ga and 2.9 Å for Cu", "note": "The lattice lengths are the unstrained crystal's, and the bare levels the strained film's.", "hse06_gap_eV": 2.18, "r2scan_rvv10_gap_without_spin_orbit_coupling_eV": 1.28, "spin_orbit_coupling_included": true, "bare_ionisation_energy_eV": 6.11, "bare_electron_affinity_eV": 3.93}, "fit": "2 cells of CuGaS₂(101) on 1 of Sr₂B₂O₅(100), with [010] along [010], in 63.1 Å² and 188 atoms; the film is strained by +0.8% and +0.6% in the plane and −0.5% along its normal", "values": {"valence_offset_eV": 2.57, "conduction_offset_eV": -1.42, "work_of_separation_J_per_m2": 1.23, "shortest_distance_across_A": 1.89, "interface_dipole_eV": 2.84, "alignment": "straddling (type I), with the lower conduction edge in CuGaS₂ and the higher valence edge in CuGaS₂"}, "standard_errors": {}, "definitions": {"valence_offset_eV": "The film's valence edge less the substrate's.", "conduction_offset_eV": "The film's conduction edge less the substrate's.", "work_of_separation_J_per_m2": "The energy to part the interface into two relaxed slabs, with the film still strained.", "shortest_distance_across_A": "The shortest distance between an atom of the substrate and one of the film.", "interface_dipole_eV": "How far joining raises the film's levels against the substrate's, from where a common vacuum level puts them."}, "search": ["the learned potential PET-MAD, with D3's dispersion, relaxed 32 placings of 2 pairs of endings, and has a work of separation of 1.26 J/m² for this one", "Sr₂B₂O₅ ends, before relaxing and in one cell of its face, in Sr₂O₂, B₂O₂ at 0.4 Å, O₂ at 1.2 Å, Sr₂B₂O₂ at 2.0 Å", "CuGaS₂ ends, before relaxing and in one cell of its face, in S, Ga at 0.6 Å, S at 1.2 Å, Ga at 1.8 Å"], "other_endings": ["in the same DFT with CuGaS₂ ending in Cu, S at 0.6 Å, Cu at 1.2 Å, S at 1.8 Å, which ranks 0.42 J/m² behind: valence offset +1.66 eV, conduction offset −2.32 eV, dipole +1.74 eV and work of separation 0.81 J/m², with a bare ionisation energy of 5.92 eV for CuGaS₂ and Cu–O nearest across (its joined cell's furthest atom, of Cu, moved 0.59 Å)"], "bonding": "shortest distance across 1.89 Å (Ga–O, the film's atom first); contacts within 1.17 times their covalent radii and 0.7 Å of both atoms' shortest: Ga–O 3.2 per nm² at 1.89–1.90 Å, S–Sr 9.5 per nm² at 2.98–3.39 Å, Ga–Sr 1.6 per nm² at 3.61 Å", "structure": {"cell_A": [[5.335, 0.0, 0.0], [0.0, 11.824, 0.0], [0.0, 0.0, 60.48]], "symbols": "O O Sr Sr O O B B O O B B O O Sr Sr O O O O Sr Sr O O B B O O B B O O Sr Sr O O O O Sr Sr O O B B O O B B O O Sr Sr O O O O Sr Sr O O B B O O B B O O Sr Sr O O O O Sr Sr O O B B O O B B O O Sr Sr O O O O Sr Sr O O B B O O B B O O Sr Sr O O Cu S Cu S Ga S Ga S Cu S Cu S Ga S Ga S Cu S Cu S Ga S Ga S Cu S Cu S Ga S Ga S Cu S Cu S Ga S Ga S Cu S Cu S Ga S Ga S Cu S Cu S Ga S Ga S Cu S Cu S Ga S Ga S Cu S Cu S Ga S Ga S Cu S Cu S Ga S Ga S", "substrate_atoms": 108, "positions_from_the_learned_potential_A": [[0.39, 3.47, 7.63], [2.28, 9.38, 7.63], [2.8, 11.71, 7.67], [5.21, 5.8, 7.67], [3.75, 2.09, 7.74], [4.26, 8.0, 7.74], [2.94, 8.24, 7.84], [5.06, 2.33, 7.84], [0.61, 1.24, 8.31], [2.06, 7.15, 8.32], [0.35, 0.14, 9.19], [2.32, 6.05, 9.19], [3.52, 5.45, 9.31], [4.49, 11.36, 9.31], [0.47, 9.04, 9.4], [2.21, 3.13, 9.4], [1.19, 5.53, 9.73], [1.48, 11.44, 9.73], [4.2, 8.7, 11.23], [3.81, 2.79, 11.23], [4.86, 5.1, 11.41], [3.15, 11.01, 11.41], [1.84, 8.72, 11.49], [0.83, 2.81, 11.48], [4.97, 2.21, 11.63], [3.04, 8.12, 11.64], [4.78, 0.98, 12.33], [3.22, 6.89, 12.33], [2.42, 5.92, 13.04], [0.25, 0.01, 13.04], [1.6, 0.14, 13.14], [1.07, 6.06, 13.14], [2.43, 2.54, 13.35], [0.24, 8.46, 13.35], [4.83, 10.81, 13.52], [3.18, 4.9, 13.52], [0.51, 2.87, 15.01], [2.16, 8.78, 15.01], [2.91, 11.14, 15.18], [5.09, 5.23, 15.18], [3.74, 1.71, 15.39], [4.26, 7.62, 15.39], [2.92, 7.76, 15.49], [5.09, 1.84, 15.49], [0.55, 0.88, 16.2], [2.12, 6.79, 16.2], [0.37, 11.47, 16.89], [2.3, 5.56, 16.89], [3.49, 4.93, 17.02], [4.52, 10.85, 17.02], [0.48, 8.56, 17.16], [2.19, 2.65, 17.16], [1.13, 4.99, 17.31], [1.54, 10.91, 17.31], [4.2, 8.22, 18.93], [3.8, 2.31, 18.93], [4.85, 4.66, 19.08], [3.15, 10.57, 19.08], [1.85, 8.28, 19.22], [0.82, 2.37, 19.22], [4.96, 1.74, 19.35], [3.04, 7.66, 19.35], [4.78, 0.52, 20.04], [3.22, 6.43, 20.04], [2.42, 5.46, 20.75], [0.25, 11.37, 20.75], [1.6, 11.5, 20.85], [1.07, 5.59, 20.85], [2.43, 2.08, 21.06], [0.24, 7.99, 21.06], [4.83, 10.35, 21.23], [3.18, 4.43, 21.23], [0.51, 2.41, 22.72], [2.16, 8.32, 22.72], [2.91, 10.67, 22.89], [5.09, 4.76, 22.89], [3.74, 1.25, 23.1], [4.26, 7.16, 23.1], [2.92, 7.29, 23.2], [5.09, 1.38, 23.2], [0.55, 0.41, 23.91], [2.12, 6.33, 23.91], [0.36, 11.01, 24.6], [2.3, 5.09, 24.58], [3.49, 4.48, 24.71], [4.5, 10.42, 24.76], [0.46, 8.11, 24.86], [2.2, 2.2, 24.84], [1.14, 4.5, 24.98], [1.52, 10.42, 25.0], [4.18, 7.78, 26.69], [3.85, 1.96, 26.66], [4.88, 4.23, 26.74], [3.1, 10.1, 26.81], [1.83, 7.82, 26.93], [0.87, 1.91, 26.93], [4.99, 1.35, 27.06], [3.02, 7.19, 27.06], [4.73, 0.14, 27.78], [3.19, 5.92, 27.72], [2.21, 5.18, 28.44], [0.3, 11.1, 28.46], [1.61, 11.2, 28.36], [0.92, 5.38, 28.29], [2.56, 1.58, 28.72], [0.17, 7.58, 28.76], [4.96, 10.08, 29.13], [2.7, 4.23, 29.32], [4.22, 6.19, 52.31], [5.31, 10.8, 52.85], [1.31, 9.49, 51.66], [0.38, 7.38, 51.37], [4.37, 11.42, 50.91], [2.99, 9.67, 50.22], [4.27, 7.86, 49.64], [0.28, 0.18, 49.05], [1.61, 10.23, 48.48], [0.28, 8.47, 47.88], [1.6, 6.69, 47.3], [2.95, 10.82, 46.71], [4.27, 9.04, 46.12], [2.95, 7.26, 45.53], [1.6, 11.39, 44.94], [0.28, 9.6, 44.35], [1.61, 7.82, 43.76], [2.95, 0.14, 43.18], [4.27, 10.18, 42.59], [2.95, 8.4, 42.0], [4.27, 6.62, 41.41], [0.28, 10.75, 40.82], [1.6, 8.97, 40.24], [0.28, 7.19, 39.64], [4.28, 11.32, 39.06], [2.95, 9.54, 38.47], [4.27, 7.76, 37.88], [0.28, 0.07, 37.29], [1.61, 10.11, 36.7], [0.28, 8.33, 36.12], [1.6, 6.55, 35.54], [2.93, 10.69, 34.93], [4.3, 8.94, 34.34], [2.97, 7.14, 33.81], [1.61, 11.27, 33.13], [0.25, 9.51, 32.54], [1.61, 7.69, 32.08], [2.96, 0.07, 31.39], [4.13, 10.04, 30.81], [2.84, 8.25, 30.29], [1.55, 0.28, 52.31], [2.65, 4.89, 52.85], [3.98, 3.58, 51.66], [3.05, 1.47, 51.37], [1.7, 5.5, 50.91], [0.32, 3.76, 50.22], [1.61, 1.95, 49.64], [2.95, 6.09, 49.05], [4.28, 4.32, 48.48], [2.95, 2.55, 47.88], [4.27, 0.77, 47.3], [0.28, 4.91, 46.71], [1.61, 3.12, 46.12], [0.28, 1.34, 45.53], [4.27, 5.48, 44.94], [2.95, 3.69, 44.35], [4.28, 1.91, 43.76], [0.28, 6.05, 43.18], [1.6, 4.27, 42.59], [0.28, 2.49, 42.0], [1.61, 0.71, 41.41], [2.95, 4.84, 40.82], [4.27, 3.06, 40.24], [2.95, 1.27, 39.64], [1.61, 5.41, 39.06], [0.28, 3.63, 38.47], [1.6, 1.85, 37.88], [2.95, 5.98, 37.29], [4.27, 4.2, 36.7], [2.95, 2.42, 36.12], [4.27, 0.63, 35.53], [0.27, 4.78, 34.94], [1.6, 3.02, 34.37], [0.3, 1.22, 33.8], [4.26, 5.36, 33.15], [2.92, 3.58, 32.61], [4.29, 1.82, 32.06], [0.3, 5.95, 31.41], [1.56, 4.13, 30.82], [0.14, 2.43, 30.25]], "relaxed_positions_A": [[0.39, 3.47, 7.63], [2.28, 9.38, 7.63], [2.8, 11.71, 7.67], [5.21, 5.8, 7.67], [3.75, 2.09, 7.74], [4.26, 8.0, 7.74], [2.94, 8.24, 7.84], [5.06, 2.33, 7.84], [0.61, 1.24, 8.31], [2.06, 7.15, 8.32], [0.35, 0.14, 9.19], [2.32, 6.05, 9.19], [3.52, 5.45, 9.31], [4.49, 11.36, 9.31], [0.47, 9.04, 9.4], [2.21, 3.13, 9.4], [1.19, 5.53, 9.73], [1.48, 11.44, 9.73], [4.2, 8.7, 11.23], [3.81, 2.79, 11.23], [4.86, 5.1, 11.41], [3.15, 11.01, 11.41], [1.84, 8.72, 11.49], [0.83, 2.81, 11.48], [4.97, 2.21, 11.63], [3.04, 8.12, 11.64], [4.78, 0.98, 12.33], [3.22, 6.89, 12.33], [2.42, 5.92, 13.04], [0.25, 0.01, 13.04], [1.6, 0.14, 13.14], [1.07, 6.06, 13.14], [2.43, 2.54, 13.35], [0.24, 8.46, 13.35], [4.83, 10.81, 13.52], [3.18, 4.9, 13.52], [0.51, 2.87, 15.01], [2.16, 8.78, 15.01], [2.91, 11.14, 15.18], [5.09, 5.23, 15.18], [3.74, 1.71, 15.39], [4.26, 7.62, 15.39], [2.92, 7.76, 15.49], [5.09, 1.84, 15.49], [0.55, 0.88, 16.2], [2.12, 6.79, 16.2], [0.37, 11.47, 16.89], [2.3, 5.56, 16.89], [3.49, 4.93, 17.02], [4.52, 10.85, 17.02], [0.48, 8.56, 17.16], [2.19, 2.65, 17.16], [1.13, 4.99, 17.31], [1.54, 10.91, 17.31], [4.2, 8.22, 18.93], [3.8, 2.31, 18.93], [4.85, 4.66, 19.08], [3.15, 10.57, 19.08], [1.85, 8.28, 19.22], [0.82, 2.37, 19.22], [4.96, 1.74, 19.35], [3.04, 7.66, 19.35], [4.78, 0.52, 20.04], [3.22, 6.43, 20.04], [2.42, 5.46, 20.75], [0.25, 11.37, 20.75], [1.6, 11.5, 20.85], [1.07, 5.59, 20.85], [2.43, 2.08, 21.06], [0.24, 7.99, 21.06], [4.83, 10.35, 21.23], [3.18, 4.43, 21.23], [0.51, 2.41, 22.72], [2.16, 8.32, 22.72], [2.91, 10.67, 22.89], [5.09, 4.76, 22.89], [3.74, 1.25, 23.1], [4.26, 7.16, 23.1], [2.92, 7.29, 23.2], [5.09, 1.38, 23.2], [0.55, 0.41, 23.91], [2.12, 6.33, 23.91], [0.37, 11.01, 24.6], [2.3, 5.09, 24.58], [3.49, 4.48, 24.71], [4.51, 10.41, 24.76], [0.47, 8.1, 24.87], [2.2, 2.19, 24.85], [1.14, 4.51, 24.98], [1.53, 10.43, 25.01], [4.19, 7.78, 26.68], [3.84, 1.97, 26.65], [4.87, 4.24, 26.76], [3.11, 10.1, 26.82], [1.84, 7.83, 26.93], [0.87, 1.92, 26.93], [4.99, 1.36, 27.06], [3.02, 7.2, 27.06], [4.73, 0.15, 27.78], [3.19, 5.93, 27.71], [2.21, 5.19, 28.43], [0.3, 11.11, 28.46], [1.61, 11.21, 28.33], [0.92, 5.41, 28.26], [2.56, 1.57, 28.73], [0.18, 7.58, 28.77], [4.97, 10.09, 29.13], [2.69, 4.23, 29.3], [4.22, 6.19, 52.3], [5.31, 10.8, 52.85], [1.31, 9.49, 51.65], [0.38, 7.38, 51.36], [4.36, 11.41, 50.91], [2.99, 9.67, 50.21], [4.27, 7.86, 49.63], [0.28, 0.18, 49.04], [1.61, 10.23, 48.48], [0.28, 8.46, 47.88], [1.6, 6.69, 47.29], [2.95, 10.82, 46.7], [4.27, 9.04, 46.11], [2.95, 7.25, 45.52], [1.6, 11.39, 44.94], [0.28, 9.6, 44.34], [1.61, 7.82, 43.76], [2.95, 0.13, 43.17], [4.27, 10.18, 42.58], [2.95, 8.4, 41.99], [4.27, 6.62, 41.4], [0.28, 10.75, 40.82], [1.6, 8.97, 40.23], [0.28, 7.18, 39.64], [4.28, 11.32, 39.05], [2.95, 9.54, 38.46], [4.27, 7.76, 37.88], [0.28, 0.07, 37.29], [1.6, 10.11, 36.7], [0.28, 8.33, 36.11], [1.6, 6.55, 35.53], [2.93, 10.69, 34.92], [4.29, 8.94, 34.34], [2.97, 7.14, 33.8], [1.59, 11.27, 33.13], [0.25, 9.5, 32.53], [1.61, 7.68, 32.07], [2.96, 0.07, 31.38], [4.13, 10.04, 30.82], [2.85, 8.26, 30.27], [1.55, 0.28, 52.3], [2.64, 4.89, 52.85], [3.97, 3.58, 51.65], [3.05, 1.47, 51.36], [1.7, 5.5, 50.91], [0.32, 3.76, 50.21], [1.6, 1.95, 49.63], [2.95, 6.09, 49.04], [4.28, 4.31, 48.48], [2.95, 2.55, 47.88], [4.27, 0.77, 47.29], [0.28, 4.9, 46.7], [1.6, 3.12, 46.11], [0.28, 1.34, 45.52], [4.27, 5.47, 44.94], [2.95, 3.69, 44.34], [4.28, 1.91, 43.76], [0.28, 6.05, 43.17], [1.6, 4.27, 42.58], [0.28, 2.49, 41.99], [1.6, 0.7, 41.4], [2.95, 4.84, 40.82], [4.27, 3.06, 40.23], [2.95, 1.27, 39.64], [1.61, 5.4, 39.05], [0.28, 3.63, 38.46], [1.6, 1.85, 37.88], [2.95, 5.98, 37.29], [4.27, 4.2, 36.7], [2.95, 2.42, 36.11], [4.27, 0.63, 35.53], [0.27, 4.78, 34.92], [1.6, 3.02, 34.36], [0.3, 1.22, 33.79], [4.26, 5.35, 33.14], [2.92, 3.57, 32.59], [4.3, 1.81, 32.05], [0.3, 5.94, 31.4], [1.56, 4.13, 30.82], [0.13, 2.44, 30.23]], "largest_force_eV_per_A": 0.042}, "run_times": ["structure search with the learned potential PET-MAD and D3 (188 atoms): 550 s on 16 vCPUs (AMD EPYC).", "r²SCAN+rVV10 potentials and edges of a bulk crystal in our DFT code, 2 runs (8 to 36 atoms): 7 to 8 s each on 16 vCPUs (AMD EPYC).", "HSE06 band edges of a bulk crystal in our DFT code (36 atoms): 28 s on 60 vCPUs (AMD EPYC).", "HSE06 band edges of a bulk crystal in our DFT code (8 atoms): 11 s on 16 vCPUs (AMD EPYC).", "r²SCAN+rVV10 relaxation of a slab in our DFT code, 5 runs (80 to 188 atoms): 97 to 1,164 s each on 16 vCPUs (Intel Xeon).", "r²SCAN+rVV10 single point of a slab in our DFT code, 5 runs (80 to 188 atoms): 51 to 383 s each on 16 vCPUs (Intel Xeon)."]}